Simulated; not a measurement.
{"formula": "V12WSi3", "space_group": "Pmmm", "property": "orbital make-up of the electronic states", "method": {"name": "r²SCAN, with Löwdin's projections of the states", "program": "our DFT code", "known_error": "In our tests on 61 crystals, our DFT code and VASP agreed within 0.05 eV on a centre and 1 point on a share nine times in ten, but another choice of orbitals often changes a share by 10 to 60% of itself, and typically moves a centre by 0.1 eV, or by 0.3 for an early metal's d and 0.7 for a metal's p."}, "notes": ["Our DFT code projects the states on free atoms' orbitals, made orthogonal by Löwdin's method, and our own script averages over energy, so counts and shares are approximate.", "A shell's centre is the mean energy of the middle 80% of its filled states, over all its element's atoms, and its marks are the means around their 10% and 90% points. Its count includes its share of the bonds, so a formally empty shell has one too.", "Energies are from the Fermi level, and states are counted down to −17 eV. A shell may have gaps between its marks, so its centre is a mean and needn't be a level. Weight in a distant band can pull a mark far out, and the centre too.", "Densities of states are of both spins, and are converged to about 5%, except beside narrow peaks and in dips. Those at the Fermi level are averaged over about 0.1 eV, so beside a steep edge they take in its tail.", "The rest of the states lies in shells that aren't named, such as most elements' outer s, or in no orbital, as between the atoms. Most metals' empty p shells aren't projected on, so their neighbours' counts and shares take in part of that weight.", "These states are calculated without spin–orbit coupling, which would split W 5d."], "values": {"filled_shells": {"V 3d": {"electrons_per_atom": 4.0, "centre_eV": -1.59, "lower_mark_eV": -3.8, "upper_mark_eV": -0.3}, "W 5d": {"electrons_per_atom": 5.1, "centre_eV": -2.44, "lower_mark_eV": -3.9, "upper_mark_eV": -0.8}, "Si 3p": {"electrons_per_atom": 3.2, "centre_eV": -3.58, "lower_mark_eV": -5.2, "upper_mark_eV": -1.6}}, "states_at_the_fermi_level_per_eV_per_atom": 0.93, "mean_states_per_eV_per_atom_in_ranges_from_the_fermi_level": {"−1.5 to 0 eV": 1.24, "−0.3 to 0 eV": 1.23, "0 to 0.3 eV": 0.69, "0 to 1.5 eV": 0.69}, "shares_at_the_fermi_level_percent": {"V 3d": 86, "Si 3p": 2, "W 5d": 1, "the rest": 10}, "states_at_the_fermi_level_per_eV_per_atom_of_its_element": {"V 3d": 1.07, "W 5d": 0.21, "Si 3p": 0.12}}, "structure": {"cell": {"a": 4.693, "b": 4.745, "c": 9.418}, "sites": [["V", "2i", 0.2494, 0, 0], ["V", "2j", 0.2569, 0, 0.5], ["V", "2r", 0, 0.5, 0.1278], ["V", "2r", 0, 0.5, 0.3744], ["V", "4v", 0.5, 0.2512, 0.2546], ["W", "1f", 0.5, 0.5, 0], ["Si", "1h", 0.5, 0.5, 0.5], ["Si", "2q", 0, 0, 0.2523]], "relaxed_in": "r²SCAN", "starting_structure": "a guess, made by putting other elements into a structure that a learned potential had relaxed, and scaling its cell"}, "ground_state": {"method": "r²SCAN", "program": "our DFT code", "energy_above_hull_meV_per_atom": 22, "magnetic_order": "none"}, "notes_on_the_results": {"notes": ["Within 1.5 eV of the Fermi level the density of states, per eV and atom and averaged over about 0.1 eV, is highest (1.34) at −0.25 eV. It stays above half of that from −2.18 to +0.13 eV, which reaches beyond those 1.5 eV. Within 1.5 eV of the Fermi level it is lowest (0.61) at +0.75 eV."]}, "run_times": {"this_property": ["Our DFT code, r²SCAN single point with density of states (16 atoms, 256 k-points, 1,372-point k-mesh for the density of states): 57 s on 16 vCPUs (Intel Xeon)."]}}